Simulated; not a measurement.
{"formula": "K3YIr2O9", "space_group": "P6_3/mmc", "property": "altermagnetism and spin splitting", "method": {"name": "r²SCAN", "program": "dft", "known_error": "Its classing of a given order agreed with a second analysis for all 137 antiferromagnets in our tests, so it is as sure as the calculated order and structure."}, "notes": ["The values leave out spin–orbit coupling.", "The remaining notes are on the crystal's structure and ground state.", "With spin–orbit coupling a gap in r²SCAN is usually too narrow, so it needn't be nearer the real one than the gap without.", "The magnetic orders were compared without spin–orbit coupling, which is strong on Ir, and can change which is lowest.", "r²SCAN can choose the wrong magnetic order, or give one to a crystal that really has none."], "caution": "The crystal's structure or ground state is in some doubt; see the notes after the results.", "structure": {"cell": {"a": 5.919, "c": 14.519}, "sites": [["K", "2b", 0, 0, 0.25], ["K", "4f", "1/3", "2/3", 0.1065], ["Y", "2a", 0, 0, 0], ["Ir", "4f", "1/3", "2/3", 0.6542], ["O", "6h", 0.5273, 0.0546, 0.25], ["O", "12k", 0.1783, 0.3566, 0.5867]], "relaxed_in": "r²SCAN", "starting_structure": "a guess, made by putting other elements into another crystal's structure, and relaxing or resizing it with learned potentials"}, "values": {"is_altermagnet": false, "largest_spin_moment_within_a_sphere_μB": 0.95, "best_other_order_less_best_altermagnet_meV_per_magnetic_atom": -77}, "ground_state": {"method": "r²SCAN", "program": "dft", "energy_above_hull_meV_per_atom": 0, "magnetic_order": "antiferromagnetic"}, "notes_on_the_results": {"notes": ["In the calculated order, spins are opposed in all of the Ir–Ir pairs at 2.78 Å. The real crystal's pattern can be another.", "It isn't an altermagnet, since an inversion takes one spin's atoms to the other's, which makes the two spins' bands the same at every k-point. Of the orders that were searched, the best altermagnet lies 77 meV per Ir higher. That compares the best order of each sort on the structure and k-points of the search's rougher runs, and so leaves out what each gains by relaxing.", "The remaining notes are on the crystal's structure and ground state.", "Without a U, the gap in r²SCAN of a compound with moments on an open d shell can be several times too narrow."]}}